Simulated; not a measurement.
{"reaction": "SiCl3(CH2CH2CH3) + Si(OOH)(OSiH3)3 → Si(OSiH3)3(OOSiCl2(CH2CH2CH3)) + HCl", "site": "Si(OOH)(OSiH3)3 stands for a hydroperoxide. The surface is silica.", "what": "Exchange. It breaks Si–Cl and H–O, and makes Si–O and H–Cl.", "about": "In area-selective deposition, unwanted growth often starts at a few sites or flaws of the surface that should stay bare. This is one first reaction at such a site, of a precursor, a fragment of one, an inhibitor, a co-reactant or a by-product. The second reactant is a small molecule that stands for one site of a surface, and its other groups only cap the bonds that would go on into the solid. It's free in the gas, so it lacks the solid's stiffness, crowding and neighbouring sites, and a cap that bends round and binds can set a value or a trend. Each molecule is taken as a monomer, though some dimerise, as many of Al's do. The entropies and rates are those of two free molecules, so they don't give a chance of sticking to a surface. The reaction was listed by rule, so the same pair may react faster in another way, and its molecules may never have been made. A complex may be held by a cap, and needn't be the lowest. Formulas show which atoms were joined at the start, and no multiple bonds.", "method": {"program": "PySCF 2.15.1, in Gaussian basis sets with density fitting. Elements beyond Kr have scalar-relativistic core potentials, and lighter ones no relativity.", "search": "The learned potential OrbMol-v2 searched each molecule's shapes, conformers and spins. It sought the path from random guesses with the bonds half made, and by drawing the free molecules together, and followed each saddle down on both sides. Isomers of one complex are taken to interconvert freely.", "structures": "The lowest few forms of each molecule and the lowest path's saddles were relaxed in ωB97X-D3(BJ), in def2-TZVP with def2-SVP on C and H. So were that path's intermediates, and the reactants' complex and the deepest one where the potential binds them by over 34 kJ/mol, in one whole spin. That functional also gave the harmonic vibrations (by finite differences), the dipoles, the Mayer bond orders and the Hirshfeld charges, whose free atoms are spherical, spin-restricted Hartree–Fock ones.", "energies": "Single points on those structures in def2-TZVPD, with no counterpoise correction. ωB97M-V is the main method, and each molecule has the spin that is lowest in it. Open shells are unrestricted, and so is a singlet saddle, pair's complex or molecule with a partly filled d shell, where ωB97X-D3(BJ) finds that lower. Those states were tested for stability only in that functional, from which the others start. The d⁰ molecules of Cr, Ru and Os were tested too, unless a doubt says otherwise, but are taken as open shells only where all four functionals prefer that by 8 kJ/mol or more, since exact exchange favours it. Other singlet molecules are restricted and untested. r²SCAN has no exact exchange, and usually puts barriers too low. Spin–orbit coupling is left out, but for the levels of free O, OH and halogen atoms, which are from separate first-order PBE0 runs in our DFT code.", "thermal_terms": "Ideal gases at 1 bar, of rigid rotors with unscaled harmonic vibrations, each in one conformer. The entropy of modes under about 100 cm⁻¹ is damped by Grimme's formula. All the methods share these terms.", "rates": "Transition-state theory from the free reactants over each saddle, with Eckart's tunnelling. That is in series with their meeting, as hard spheres 5 Å across, and with the products' parting, by detailed balance with such a meeting (or for a single product, with its falling apart at kT/h). They're forward rates, in the limit of high pressure, with any complex in a steady state. An error of 10 kJ/mol changes one eightfold at 300 °C. The shared entropies' error can be tenfold too, and isn't in the spread."}, "known_errors": ["Against measurements on small molecules, ωB97M-V missed three of our five marks. Its reaction enthalpies are off by 7 kJ/mol on average (8%) in 27 cases with no transition metal, which passed, and by 20 (24%) in 14 with one, which missed. Its 16 rates of abstraction are off threefold on average, which passed. Its 12 other rates are off twentyfold, and their changes between like cases by 106%, which missed. The worst are its only two of transition metals: Ti(NMe2)4 with NH3 is ten million times too slow, for no known reason, and Fe(CO)4 with H2, which changes spin, 20,000 times too fast. Its 20 activation energies are off by 7 kJ/mol (42%), which missed. In that order CCSD(T), which lacks that Ti case, is off by 6%, 16%, elevenfold, eightfold and 21%. Four more cases have no calculated rate. Nearly all the rates are of silanes and germanes, and none is of Mo, W, Ru, Rh or Ir, nor of an exchange between centres, a silylation, an addition to an oxo or a transfer of O.", "In 47 random cases with a rate, most of them small, a separate search from other random starts gave one over ten times higher in 1 (2%), by 300,000 times, and over ten times lower in 2.", "DFT refines only the potential's lowest saddle for a stage, unless that fails. ", "No site's model was checked against a measurement on a surface. So a small difference between two sites may be chance."], "molecules": {"SiCl3(CH2CH2CH3)": {"spin": "singlet", "reacting_bonds": ["Si–Cl 2.04 Å, order 1.20"], "charges_e": ["Si +0.36"], "dipole_D": 2.25, "symmetry_number": 1}, "Si(OOH)(OSiH3)3": {"spin": "singlet", "reacting_bonds": ["H–O 0.97 Å, order 0.96"], "dipole_D": 1.13, "symmetry_number": 1}, "Si(OSiH3)3(OOSiCl2(CH2CH2CH3))": {"spin": "singlet", "reacting_bonds": ["Si–O 1.67 Å, order 1.06"], "charges_e": ["Si +0.41"], "dipole_D": 1.32, "symmetry_number": 1}, "HCl": {"spin": "singlet", "reacting_bonds": ["H–Cl 1.28 Å, order 0.99"], "dipole_D": 1.26, "symmetry_number": 1}}, "reaction_enthalpy_at_298_K_kJ_mol": {"ωB97M-V": -15.6, "PW6B95-D3(BJ)": -15.4, "PBE0-D3(BJ)": -8.4, "r²SCAN-D4": -15.0, "range": "7.2 kJ/mol, 53% of their mean size", "signs": "agree"}, "of_which_zero_point_kJ_mol": -11.0, "reaction_entropy_at_298_K_J_mol_K": -56.1, "ωB97M-V_reaction_free_energy_at_1_bar_kJ_mol": {"100 °C": 6.1, "200 °C": 12.7, "300 °C": 19.3, "400 °C": 26.0}, "paths": [{"whole_spin": "singlet", "tries": 224, "path": "The lowest found. A lower one may exist.", "stages": [{"saddle_between": "the reactants' complex and the products' complex, by descents on the potential, whose saddle is like this one", "imaginary_mode_cm-1": "186i", "enthalpy_over_the_free_reactants_at_298_K_kJ_mol": {"ωB97M-V": 81.1, "PW6B95-D3(BJ)": 79.0, "PBE0-D3(BJ)": 75.8, "r²SCAN-D4": 73.1, "range": "8.0 kJ/mol, 10% of their mean size", "signs": "agree"}, "of_which_zero_point_kJ_mol": -1.2, "entropy_at_298_K_J_mol_K": -216.7, "parting": ["Si–Cl 2.55 Å, order 0.53", "H–O 1.05 Å, order 0.67"], "forming": ["Si–O 1.83 Å, order 0.74", "H–Cl 1.77 Å, order 0.31"], "charge_on_the_first_reactants_atoms_e": -0.15, "structure_Å": "C 0.00 0.00 0.00; H -1.08 0.09 -0.22; H 0.20 0.57 0.92; H 0.21 -1.06 0.21; C 0.85 0.51 -1.16; H 1.92 0.38 -0.93; H 0.65 -0.09 -2.06; C 0.58 2.00 -1.47; H 0.86 2.63 -0.62; H -0.49 2.15 -1.70; Si 1.51 2.55 -2.97; Cl 3.54 2.87 -1.46; Cl 1.66 4.49 -3.52; Cl 0.27 1.82 -4.50; O 2.91 1.51 -3.52; H 3.69 1.93 -2.95; O 3.20 1.31 -4.90; Si 3.36 -0.37 -5.08; O 2.01 -1.13 -4.66; Si 0.53 -1.55 -5.27; H 0.20 -0.72 -6.45; H -0.48 -1.37 -4.19; H 0.59 -2.98 -5.66; O 3.71 -0.52 -6.64; Si 4.99 -0.42 -7.67; H 5.73 0.84 -7.42; H 5.89 -1.58 -7.45; H 4.45 -0.44 -9.05; O 4.56 -0.85 -4.11; Si 4.68 -1.77 -2.74; H 4.38 -3.19 -3.07; H 6.07 -1.65 -2.25; H 3.72 -1.28 -1.73"}], "lowest_complexes_found": [{"what": "the reactants' complex", "enthalpy_over_the_free_reactants_at_298_K_kJ_mol": {"ωB97M-V": -26.0, "PW6B95-D3(BJ)": -29.1, "PBE0-D3(BJ)": -26.5, "r²SCAN-D4": -24.1, "range": "5.0 kJ/mol, 19% of their mean size", "signs": "agree"}, "entropy_at_298_K_J_mol_K": -186.6, "parting": ["Si–Cl 2.05 Å, order 1.13", "H–O 0.97 Å, order 0.95"], "forming": ["Si–O 3.62 Å, order 0.00", "H–Cl 2.69 Å, order 0.03"], "charge_on_the_first_reactants_atoms_e": 0.05}]}], "rates": {"°C": [100, 200, 300, 400], "log10_rate_constant_cm3_per_molecule_and_s": {"ωB97M-V": [-29.2, -26.8, -25.2, -24.0], "PW6B95-D3(BJ)": [-28.9, -26.5, -25.0, -23.9], "PBE0-D3(BJ)": [-28.5, -26.2, -24.7, -23.6], "r²SCAN-D4": [-28.1, -25.9, -24.4, -23.4], "range": [1.1, 0.9, 0.8, 0.6]}, "ωB97M-V_log10_chance_per_collision": [-19.6, -17.2, -15.6, -14.5], "ωB97M-V_limited_at_300_°C_by": "a saddle", "ωB97M-V_tunnelling_factor_at_the_highest_saddle": [1.0, 1.0, 1.0, 1.0]}, "run_times": ["search over shapes, conformers and spins, with the learned potential OrbMol-v2, 3 runs (2 to 19 atoms): 10 to 123 s each on 4 vCPUs (AMD EPYC).", "ωB97X-D3(BJ) relaxations and vibrations, and single points in four functionals, in PySCF (14 atoms): 528 s on 8 vCPUs (AMD EPYC).", "ωB97X-D3(BJ) relaxations and vibrations, and single points in four functionals, in PySCF (19 atoms): 965 s on 16 vCPUs (AMD EPYC).", "search over shapes, conformers and spins, with the learned potential OrbMol-v2 (31 atoms): 234 s on 16 vCPUs (AMD EPYC).", "ωB97X-D3(BJ) relaxations and vibrations, and single points in four functionals, in PySCF (31 atoms): 5,291 s on 32 vCPUs (AMD EPYC).", "ωB97X-D3(BJ) relaxations and vibrations, and single points in four functionals, in PySCF (2 atoms): 8 s on 4 vCPUs (AMD EPYC).", "search for a reaction's path, with the learned potential OrbMol-v2, 2 runs (33 atoms): 1,161 to 1,467 s each on 16 vCPUs (AMD EPYC).", "ωB97X-D3(BJ) saddle search and vibrations, and single points in four functionals, in PySCF (33 atoms): 7,825 s on 32 vCPUs (AMD EPYC).", "ωB97X-D3(BJ) relaxation of a complex, its vibrations, and single points in four functionals, in PySCF (33 atoms): 9,348 s on 32 vCPUs (Intel Xeon)."]}